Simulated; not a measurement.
{"material": "Fm-3m Ar(100) on P4/nmm PbClF(001)", "family": "junctions of semiconductors and insulators", "design": {"substrate": "PbClF", "film": "Ar", "fit": 1}, "method": "One abrupt interface between two stoichiometric slabs in vacuum, at 0 K, with the film strained to the substrate. Indices are on the axes of each space group's standard setting. Each crystal was relaxed beforehand in r²SCAN+rVV10 in VASP. The learned potential PET-MAD ranked its faces and endings, and with D3 chose the arrangement, and but for magnetic metals and some other magnets set the film's thinning and inner displacements and each slab's far face, which DFT holds as they are. r²SCAN+rVV10 in our DFT code (PAW, 480 eV, dipole correction) relaxed up to 6 Å on each side of the interface, and the same atoms of each slab alone, for up to three pairs of endings. The values are those of the pair with the highest work of separation less the cost of its two cuts, which is the potential's less what the bare slabs gain in DFT. Band edges are those of the unstrained bulk crystals in HSE06, plus any spin–orbit shift, lined up by the atoms' potentials in each slab's middle, and followed to the interface along any field there. The spin–orbit shifts of PbClF are HSE06's own, on that build. They're how far the whole zone's edges move, against the mean potential, when the coupling is turned on.", "check_against_measurements": {"summary": "The valence offsets were compared with published measurements on 103 pairs, whatever face was measured, and the conduction offsets on 40, many of them derived from measured gaps. They were 0.91 and 0.93 eV off (root mean square). Half of the valence offsets were within 0.38 eV, but 19 missed by over 1 eV, and the worst by 3.9 eV. Sorted afterwards, those with a face that is said to be made neutral by a partly filled plane, or with a warning of a field, did no better than predicting no change, and those with a gap of over 6 eV were about 1.2 eV off. The work and the dipole are unchecked. About a fifth of the library was added after this comparison: most of its magnets, ordered alloys and semimetals, every crystal of over 24 atoms, and those with Pr, Nd or a noble gas.", "properties": {"valence offset": {"bar": "missed, with a mean error in a change of 0.92 eV, against a bar of 0.35 and 1.76 for predicting no change", "least_change_taken_as_resolved": "0.95 eV"}, "conduction offset": {"bar": "missed, with a mean error in a change of 0.70 eV, against a bar of 0.35 and 1.42 for predicting no change", "least_change_taken_as_resolved": "0.95 eV"}}}, "known_limit": "Our DFT code often warns that a k-mesh, which is shifted off Γ, lacks the crystal's symmetry. For 107 bulk crystals with that warning, the HSE06 gaps were within 0.1 eV of VASP's. Its effect on the slabs is untested.", "warnings": ["Nothing tests how far the two crystals would react in time, or whether this interface could be grown. Other faces, endings or oxygen contents can give very different values."], "caution": "Some of these results are doubtful; see the notes after them.", "substrate": {"formula": "PbClF", "space_group": "P4/nmm", "lattice_lengths_A": [4.088, 4.088, 7.194], "face": "(001)", "cells_in_the_ending": 1, "outer_planes_before_relaxing": "Cl, Pb at 1.0 Å, F₂ at 2.5 Å", "on_the_relaxed_bare_face": "each element's outermost atom lies at a depth of 0.0 Å for Cl, 1.1 Å for Pb and 2.6 Å for F", "hse06_gap_eV": 4.19, "r2scan_rvv10_gap_without_spin_orbit_coupling_eV": 3.88, "spin_orbit_coupling_included": true, "bare_ionisation_energy_eV": 8.16, "bare_electron_affinity_eV": 3.97}, "film": {"formula": "Ar", "space_group": "Fm-3m", "lattice_lengths_A": [5.176, 5.176, 5.176], "face": "(100)", "cells_in_the_ending": 1, "outer_planes_before_relaxing": "Ar, Ar at 2.6 Å", "note": "The lattice lengths are the unstrained crystal's, and the bare levels the strained film's.", "hse06_gap_eV": 10.41, "r2scan_rvv10_gap_without_spin_orbit_coupling_eV": 9.53, "spin_orbit_coupling_included": false, "bare_ionisation_energy_eV": 10.9, "bare_electron_affinity_eV": 0.49}, "fit": "5 cells of Ar(100) on 4 of PbClF(001), with [031] along [100], in 66.8 Å² and 107 atoms; the film is strained by −0.1% and −0.1% in the plane and +0.3% along its normal", "values": {"valence_offset_eV": -2.85, "conduction_offset_eV": 3.37, "work_of_separation_J_per_m2": 0.1, "shortest_distance_across_A": 3.7, "interface_dipole_eV": -0.1, "alignment": "straddling (type I), with the lower conduction edge in PbClF and the higher valence edge in PbClF"}, "standard_errors": {}, "definitions": {"valence_offset_eV": "The film's valence edge less the substrate's.", "conduction_offset_eV": "The film's conduction edge less the substrate's.", "work_of_separation_J_per_m2": "The energy to part the interface into two relaxed slabs, with the film still strained.", "shortest_distance_across_A": "The shortest distance between an atom of the substrate and one of the film.", "interface_dipole_eV": "How far joining raises the film's levels against the substrate's, from where a common vacuum level puts them."}, "search": ["the learned potential PET-MAD, with D3's dispersion, relaxed 32 placings, and has a work of separation of 0.10 J/m² for this one", "PbClF ends, before relaxing and in one cell of its face, in Cl, Pb at 1.0 Å, F₂ at 2.5 Å"], "other_endings": [], "bonding": "shortest distance across 3.70 Å (Ar–Cl, the film's atom first); contacts within 1.17 times their covalent radii and 0.7 Å of both atoms' shortest: none", "structure": {"cell_A": [[8.175, 0.0, 0.0], [0.0, 8.175, 0.0], [0.0, 0.0, 53.76]], "symbols": "Cl Pb F F Pb Cl Cl Pb F F Pb Cl Cl Pb F F Pb Cl Cl Pb F F Pb Cl Cl Pb F F Pb Cl Cl Pb F F Pb Cl Cl Pb F F Pb Cl Cl Pb F F Pb Cl Cl Pb F F Pb Cl Cl Pb F F Pb Cl Cl Pb F F Pb Cl Cl Pb F F Pb Cl Ar Ar Ar Ar Ar Ar Ar Ar Ar Ar Ar Ar Ar Ar Ar Ar Ar Ar Ar Ar Ar Ar Ar Ar Ar Ar Ar Ar Ar Ar Ar Ar Ar Ar Ar", "substrate_atoms": 72, "positions_from_the_learned_potential_A": [[2.05, 0.0, 7.18], [8.17, 2.04, 8.26], [0.0, 0.01, 9.76], [2.05, 2.05, 9.76], [2.04, 0.0, 11.24], [0.0, 2.04, 12.31], [2.04, 0.0, 14.45], [0.0, 2.04, 15.5], [0.0, 0.0, 16.98], [2.04, 2.04, 16.98], [2.04, 0.0, 18.46], [0.0, 2.04, 19.5], [2.04, 0.0, 21.64], [8.17, 2.05, 22.72], [8.17, 0.0, 24.19], [2.05, 2.04, 24.21], [2.04, 0.0, 25.69], [8.16, 2.03, 26.77], [2.05, 4.09, 7.18], [8.17, 6.12, 8.26], [0.0, 4.09, 9.76], [2.05, 6.14, 9.76], [2.04, 4.09, 11.24], [0.0, 6.13, 12.31], [2.04, 4.09, 14.45], [0.0, 6.13, 15.5], [0.0, 4.09, 16.98], [2.04, 6.13, 16.98], [2.04, 4.09, 18.46], [0.0, 6.13, 19.5], [2.04, 4.09, 21.64], [8.16, 6.13, 22.7], [8.17, 4.1, 24.19], [2.04, 6.13, 24.2], [2.05, 4.09, 25.69], [8.17, 6.15, 26.78], [6.14, 0.0, 7.18], [4.08, 2.04, 8.26], [4.09, 0.01, 9.76], [6.13, 2.05, 9.76], [6.13, 0.0, 11.24], [4.09, 2.04, 12.31], [6.13, 0.0, 14.45], [4.09, 2.04, 15.5], [4.09, 0.0, 16.98], [6.13, 2.04, 16.98], [6.13, 0.0, 18.46], [4.09, 2.04, 19.5], [6.13, 0.0, 21.64], [4.08, 2.04, 22.71], [4.09, 0.0, 24.2], [6.12, 2.05, 24.2], [6.12, 0.01, 25.68], [4.08, 2.04, 26.79], [6.14, 4.09, 7.18], [4.08, 6.12, 8.26], [4.09, 4.09, 9.76], [6.13, 6.14, 9.76], [6.13, 4.09, 11.24], [4.09, 6.13, 12.31], [6.13, 4.09, 14.45], [4.09, 6.13, 15.5], [4.09, 4.09, 16.98], [6.13, 6.13, 16.98], [6.13, 4.09, 18.46], [4.09, 6.13, 19.5], [6.13, 4.09, 21.64], [4.08, 6.13, 22.71], [4.09, 4.08, 24.2], [6.14, 6.13, 24.2], [6.13, 4.09, 25.69], [4.08, 6.12, 26.78], [0.6, 1.29, 46.58], [7.99, 7.03, 43.85], [0.64, 1.32, 41.06], [7.99, 7.04, 38.47], [0.64, 1.32, 35.87], [7.77, 6.9, 32.65], [0.63, 1.4, 30.39], [2.24, 6.2, 46.58], [1.45, 3.76, 43.85], [2.27, 6.22, 41.06], [1.45, 3.77, 38.47], [2.27, 6.22, 35.87], [1.35, 3.79, 33.17], [2.27, 6.3, 30.13], [5.51, 7.83, 46.58], [4.72, 5.39, 43.85], [5.54, 7.86, 41.06], [4.72, 5.41, 38.47], [5.54, 7.86, 35.87], [4.63, 5.38, 33.1], [5.65, 8.01, 29.73], [7.14, 4.56, 46.58], [6.35, 2.12, 43.85], [7.18, 4.59, 41.06], [6.36, 2.14, 38.47], [7.18, 4.59, 35.87], [6.28, 2.02, 33.1], [6.96, 4.55, 29.86], [3.87, 2.93, 46.58], [3.08, 0.49, 43.85], [3.91, 2.95, 41.06], [3.09, 0.5, 38.47], [3.91, 2.95, 35.87], [2.96, 0.39, 33.11], [3.8, 2.95, 30.49]], "relaxed_positions_A": [[2.05, 0.0, 7.18], [8.17, 2.04, 8.26], [0.0, 0.01, 9.76], [2.05, 2.05, 9.76], [2.04, 0.0, 11.24], [0.0, 2.04, 12.31], [2.04, 0.0, 14.45], [0.0, 2.04, 15.5], [0.0, 0.0, 16.98], [2.04, 2.04, 16.98], [2.04, 0.0, 18.46], [0.0, 2.04, 19.5], [2.04, 0.0, 21.64], [8.17, 2.04, 22.71], [8.17, -0.0, 24.19], [2.04, 2.05, 24.18], [2.04, -0.01, 25.66], [8.17, 2.04, 26.74], [2.05, 4.09, 7.18], [8.17, 6.12, 8.26], [0.0, 4.09, 9.76], [2.05, 6.14, 9.76], [2.04, 4.09, 11.24], [0.0, 6.13, 12.31], [2.04, 4.09, 14.45], [0.0, 6.13, 15.5], [0.0, 4.09, 16.98], [2.04, 6.13, 16.98], [2.04, 4.09, 18.46], [0.0, 6.13, 19.5], [2.04, 4.09, 21.64], [8.17, 6.13, 22.71], [8.17, 4.09, 24.18], [2.04, 6.13, 24.19], [2.04, 4.09, 25.66], [8.18, 6.14, 26.74], [6.14, 0.0, 7.18], [4.08, 2.04, 8.26], [4.09, 0.01, 9.76], [6.13, 2.05, 9.76], [6.13, 0.0, 11.24], [4.09, 2.04, 12.31], [6.13, 0.0, 14.45], [4.09, 2.04, 15.5], [4.09, 0.0, 16.98], [6.13, 2.04, 16.98], [6.13, 0.0, 18.46], [4.09, 2.04, 19.5], [6.13, 0.0, 21.64], [4.09, 2.04, 22.7], [4.09, -0.01, 24.18], [6.13, 2.04, 24.19], [6.13, -0.0, 25.67], [4.09, 2.04, 26.75], [6.14, 4.09, 7.18], [4.08, 6.12, 8.26], [4.09, 4.09, 9.76], [6.13, 6.14, 9.76], [6.13, 4.09, 11.24], [4.09, 6.13, 12.31], [6.13, 4.09, 14.45], [4.09, 6.13, 15.5], [4.09, 4.09, 16.98], [6.13, 6.13, 16.98], [6.13, 4.09, 18.46], [4.09, 6.13, 19.5], [6.13, 4.09, 21.64], [4.09, 6.13, 22.7], [4.08, 4.09, 24.19], [6.13, 6.14, 24.18], [6.13, 4.09, 25.66], [4.08, 6.11, 26.74], [0.51, 1.25, 46.28], [7.89, 6.98, 43.55], [0.54, 1.27, 40.76], [7.9, 6.99, 38.17], [0.54, 1.27, 35.57], [7.84, 6.97, 32.79], [0.6, 1.35, 30.33], [2.14, 6.15, 46.28], [1.35, 3.71, 43.55], [2.17, 6.18, 40.76], [1.36, 3.72, 38.17], [2.17, 6.18, 35.57], [1.33, 3.76, 32.99], [2.22, 6.26, 30.12], [5.41, 7.79, 46.28], [4.62, 5.35, 43.55], [5.45, 7.81, 40.76], [4.63, 5.36, 38.17], [5.45, 7.81, 35.57], [4.64, 5.36, 32.92], [5.65, 8.0, 29.61], [7.05, 4.52, 46.28], [6.26, 2.08, 43.55], [7.08, 4.54, 40.76], [6.26, 2.09, 38.17], [7.08, 4.54, 35.57], [6.27, 2.08, 32.97], [6.98, 4.52, 29.89], [3.78, 2.88, 46.28], [2.99, 0.44, 43.55], [3.81, 2.91, 40.76], [2.99, 0.45, 38.17], [3.81, 2.91, 35.57], [3.02, 0.41, 32.94], [3.8, 2.93, 30.38]], "largest_force_eV_per_A": 0.042}, "notes_on_the_results": {"warnings": ["The comparison with measurements had no search of the whole zone, and took every spin–orbit shift from r²SCAN, so it doesn't test how the edges of PbClF are found here."]}, "run_times": ["structure search with the learned potential PET-MAD and D3 (107 atoms): 188 s on 16 vCPUs (AMD EPYC).", "r²SCAN+rVV10 potentials and edges of a bulk crystal in our DFT code, 2 runs (1 to 6 atoms): 6 to 9 s each on 16 vCPUs (AMD EPYC, Intel Xeon).", "HSE06 band edges of a bulk crystal in our DFT code, 2 runs (1 to 6 atoms): 5 to 7 s each on 16 vCPUs (AMD EPYC).", "r²SCAN+rVV10 relaxation of a slab in our DFT code, 3 runs (35 to 107 atoms): 15 to 239 s each on 16 vCPUs (AMD EPYC, Intel Xeon).", "r²SCAN+rVV10 single point of a slab in our DFT code, 3 runs (35 to 107 atoms): 31 to 285 s each on 16 vCPUs (AMD EPYC, Intel Xeon).", "HSE06 band edges of PbClF, at listed points and over the zone, in our DFT code (6 atoms): 9 s on 16 vCPUs (AMD EPYC).", "HSE06 band edges of PbClF over the zone, without and with spin–orbit coupling, each started from r²SCAN, in our DFT code (6 atoms): 44 s on 16 vCPUs (Intel Xeon).", "HSE06 band edges of Ar, at listed points and over the zone, in our DFT code (1 atoms): 7 s on 16 vCPUs (AMD EPYC)."]}